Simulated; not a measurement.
{"title": "Diffusion of Sb through ordered Ti₂CN, as an interstitial", "series": ["Guests in ordered Ti₂CN, between the sites", "Sb in conducting nitrides, between the sites"], "method": "Plane-wave PAW DFT in our DFT code, in a neutral periodic cell of the ideal crystal, of fixed size, at 0 K, with no zero-point energy or spin–orbit coupling. The learned potentials PET-MAD-S 1.6 and PET-OMat-S 1.0 proposed starting structures, and give none of the values. r²SCAN relaxed them with quicker settings: a 2×2×2 k-mesh, a smearing of 0.2 eV, coarser grids, larger cores for a host's late metals, and plane waves that fade out around 390 eV. r²SCAN's energies are single points at those structures, on a 6×6×6 mesh (interpolated from a coarser one) with that cutoff at 510 eV and a search for lower electronic and magnetic states, and are extrapolated from a smearing of 0.1 eV to none. PBEsol, RPBE and optB86b-vdW gave single points on the coarse mesh, with spin only where r²SCAN has moments and with those structures stretched to each one's own lattice, and take r²SCAN's correction for the mesh.", "search": "As the barrier was high, each potential led a search of its own. In the one that is kept, the potential found 42 forms and tried 212 paths between them. Over both, r²SCAN made 94 relaxations, screened the saddles that could matter by single points, and made 78 climbing-image elastic bands, from bent starts. No saddle's vibrations were calculated. The search lets the guest push out a host atom that stays near, but adds no other defect to the ideal crystal. This is diffusion through the perfect lattice, while in a real film grain boundaries are often much faster.", "definitions": "The migration barrier is the highest saddle of the lowest path found on which the guest can travel without end, over the defect's lowest form. The highest saddle over the guest's own element is the solution energy plus the barrier. The guest comes from rhombohedral Sb. The host's formation energy takes its carbon from diamond. A relaxation volume is by how much the defect would swell the crystal at a fixed shape (which the bulk modulus also assumes), and directions are on the conventional cell's three axes.", "known_errors": "Interstitials' barriers in compounds haven't been checked against measurements. In tests, a final mesh 1.6 times as dense moved 9 barriers by 0.01 eV on average (0.4% of their size, and 0.03 eV at most), and 21 vacancies' formation energies by 0.03 eV on average (1.4% of their size, and 0.13 eV at most). Cells of twice the size moved 14 barriers by 0.09 eV on average (3.0% of their size, and 0.39 eV at most), and 12 vacancies' formation energies by 0.07 eV on average (2.3% of their size, and 0.29 eV at most). VASP in our DFT code's place moved 7 barriers by 0.01 eV on average (0.3% of their size, and 0.02 eV at most), and 4 vacancies' formation energies by 0.01 eV on average (0.3% of their size, and 0.02 eV at most). The search can miss a lower path or form. Of 53 routes that a test searched again, twice as hard and with other potentials, 4 ended with a saddle or a resting form over 0.1 eV lower, and 2 with one that much higher, by up to 23% of the barrier. ", "host": {"name": "ordered Ti₂CN", "structure": "rock salt with C and N in the γ-LiFeO₂ order, as a model of the random alloy", "space_group": "I4_1/amd (141)", "r²SCAN lattice constants, Å": [4.272, 4.272, 8.582], "r²SCAN bulk modulus, GPa": 280, "supercell": "128 sites, at least 12.08 Å from their images", "formation energy, eV per atom": {"r²SCAN": -1.54, "PBEsol": -1.47, "RPBE": -1.24, "optB86b-vdW": -1.49}, "r²SCAN mean Bader charges, e": {"Ti": 1.83, "C": -1.9, "N": -1.76}}, "values": {"migration barrier, eV": {"r²SCAN": 3.92, "PBEsol": 4.49, "RPBE": 3.88, "optB86b-vdW": 4.21}, "solution energy, eV": {"r²SCAN": 12.4, "PBEsol": 11.47, "RPBE": 11.39, "optB86b-vdW": 11.66}, "highest saddle over the guest's own element, eV": {"r²SCAN": 16.33, "PBEsol": 15.96, "RPBE": 15.27, "optB86b-vdW": 15.87}, "directions": "That barrier is for travel within the (0 0 1) plane or any equivalent.", "migration barrier in all three dimensions (an upper bound), eV": {"r²SCAN": 3.97, "PBEsol": 4.51, "RPBE": 3.88, "optB86b-vdW": 4.21}, "with the guest never resting on a host atom's site": {"lowest such form over the lowest of all, eV": {"r²SCAN": 2.79, "PBEsol": 3.41, "RPBE": 2.9, "optB86b-vdW": 3.11}, "migration barrier from that form, eV": {"r²SCAN": 1.14, "PBEsol": 1.11, "RPBE": 1.01, "optB86b-vdW": 1.12}}, "agreement": "r²SCAN, PBEsol, RPBE and optB86b-vdW put the migration barrier from 3.88 to 4.49 eV, a spread of 16% of r²SCAN's value."}, "rates": {"about": "Each is log₁₀ of a rate in s⁻¹, as ν exp(−E/kT) with that functional's energy. ν is 3.6 THz, the frequency in a sine-shaped well of the limiting hop's r²SCAN height, length and mass. That leaves out the entropy and the number of equivalent hops, which can add two or more decades, and an error of 0.1 eV is 0.75 decades at 400 °C.", "one interstitial's passages over the highest saddle": {"100 °C": {"r²SCAN": -40.4, "PBEsol": -48.1, "RPBE": -39.9, "optB86b-vdW": -44.3}, "400 °C": {"r²SCAN": -16.8, "PBEsol": -21.1, "RPBE": -16.5, "optB86b-vdW": -19.0}, "800 °C": {"r²SCAN": -5.9, "PBEsol": -8.5, "RPBE": -5.7, "optB86b-vdW": -7.2}}}, "the lowest form, in r²SCAN": {"form": "The guest is on a site of N, 0.08 Å from its centre. An atom of N (3.1 Å from the guest) stands on a site of C. An atom of C (2.1 Å from the guest) lies off the sites, 1.47 Å from an atom of C.", "guest's nearest atoms' distances, Å": {"C": [2.1], "Ti": [2.41, 2.42, 2.45, 2.46, 2.48, 2.53]}, "guest's Bader charge, e": -0.35, "guest's Bader volume, Å³": 17.8, "guest's moment, μB": 0.0, "relaxation volume, Å³": 28.5, "atoms around the guest (x y z from it, Å)": "C 0.98 -1.58 0.97; Ti -2.41 0.04 0.00; Ti 0.06 0.06 -2.42; Ti 0.08 2.45 0.07; Ti 0.14 0.11 2.46; Ti 2.48 0.12 0.08; Ti -0.18 -2.51 -0.30; C 2.08 -2.10 0.13; C 0.17 -2.10 2.09; C -2.10 0.04 -2.14; C -2.09 2.18 0.03; C -2.16 -2.14 -0.01; N -2.10 0.03 2.20; N 0.07 2.18 -2.15; N 2.23 0.04 -2.14; N 0.03 -2.14 -2.24; C 0.07 2.21 2.20; C 2.22 2.20 0.04; N 2.30 0.11 2.28"}, "the highest saddle, in r²SCAN": {"on a hop in which": "the guest moves 1.71 Å and an atom of Ti moves 1.5 Å", "guest's nearest atoms' distances, Å": {"N": [1.98, 2.2], "C": [2.0, 2.02], "Ti": [2.33, 2.35, 2.42, 2.51]}, "guest's Bader charge, e": 1.26, "guest's Bader volume, Å³": 12.0, "guest's moment, μB": 0.0, "relaxation volume, Å³": 33.9, "atoms around the guest (x y z from it, Å)": "N -0.83 -1.40 1.12; C -0.77 1.16 -1.44; C 1.39 1.10 0.97; N 1.38 -1.14 -1.28; Ti -0.99 1.60 1.38; Ti -1.00 -1.37 -1.62; Ti 1.67 -1.33 1.15; Ti 1.56 1.30 -1.48; C -2.90 1.06 0.94; Ti -2.94 -1.12 0.99; Ti -2.92 1.07 -1.19; N -2.92 -1.12 -1.27; Ti -0.76 -1.15 3.15; N -0.77 1.04 3.20"}, "path": {"about": "Energies here are r²SCAN's with the quicker settings, over form A, which is the lowest with the final ones. These hops can be repeated without end, and each round advances the guest by 2.14 Å along [0 1 0] on average.", "forms": {"A": {"energy, eV": 0.0, "form": "The guest is on a site of N, 0.08 Å from its centre. An atom of N (3.1 Å from the guest) stands on a site of C. An atom of C (2.1 Å from the guest) lies off the sites, 1.47 Å from an atom of C."}, "B": {"energy, eV": 2.64, "form": "The guest is on a site of Ti, 0.5 Å from its centre. Empty or shared site: Ti (3.6 Å from the guest). An atom of Ti (2.3 Å from the guest) lies off the sites, 1.85 Å from an atom of N. An atom of Ti (4.4 Å from the guest) lies off the sites, 1.84 Å from an atom of N."}, "C": {"energy, eV": 3.65, "form": "The guest lies off the sites, 1.64 Å from the nearest."}}, "hops": [{"from": "B", "to": "C", "in which": "the guest moves 1.71 Å and an atom of Ti moves 1.5 Å", "top, eV": 3.94}, {"from": "C", "to": "B", "in which": "the guest moves 1.71 Å and an atom of Ti moves 1.5 Å", "top, eV": 3.94}]}, "run_times": ["r²SCAN relaxation of the perfect supercell, in our DFT code (128 atoms): 63 s on 16 vCPUs (AMD EPYC).", "r²SCAN single points at the full cutoff, on the fine mesh with a search for lower electronic states, and on the coarse mesh, in our DFT code (128 atoms): 909 s on 16 vCPUs (AMD EPYC).", "single points in PBEsol, RPBE, optB86b-vdW, in our DFT code (128 atoms): 143 s on 8 vCPUs (AMD EPYC).", "relaxations of a reference crystal or molecule in each functional, in our DFT code, 10 runs (2 to 8 atoms): 5 to 119 s each on 8 vCPUs (AMD EPYC).", "a search for forms and paths with the learned potential PET-OMat-S 1.0, which only proposes structures, 2 runs (129 atoms): 3,075 to 4,334 s each on 8 vCPUs (AMD EPYC).", "a stretch of the search for the lowest path, which is many r²SCAN relaxations and elastic bands, in our DFT code, 2 runs (129 atoms): 840 to 1,446 s each on one H100.", "a search for forms and paths with the learned potential PET-MAD-S 1.6, which only proposes structures (129 atoms): 6,584 s on 8 vCPUs (Intel Xeon).", "r²SCAN single points at the full cutoff, on the fine mesh with a search for lower electronic states, and on the coarse mesh, in our DFT code, 5 runs (129 atoms): 38 to 47 s each on one H100.", "single points in PBEsol, RPBE, optB86b-vdW, in our DFT code (129 atoms): 28 s on one H100."]}